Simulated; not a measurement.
{"material": "amorphous Al₆₅Si₃₅ oxynitride with 34% N", "family": "silicate, aluminate and oxynitride glasses", "design": {"Al": 65, "Mg": 0, "Sr": 0, "La": 0, "Y": 0, "Sc": 0, "Ta": 0, "Ti": 0, "nitrogen": 34}, "nominal_atomic_percent": {"Al": 26.73, "Si": 14.39, "O": 38.86, "N": 20.02}, "method": "One small cell of this glass, which a learned potential quenched from the melt. r²SCAN in the DFT code relaxed the atoms without spin, in a cell whose volume the potential had set, and HSE06 was run on the result. A gap lies between a cell's highest filled and lowest empty levels at Γ, so tail and defect states count. The formation energy is from the elements' crystals and O₂ and N₂ molecules, with no correction. The quench is many orders of magnitude faster than any real melt's, and the glass has no hydrogen or pores, so a deposited film may be denser or lighter. This composition may crystallise, unmix or lose nitrogen when it is really melted.", "check_against_measurements": "None of these values has been checked against measurements.", "atoms_in_the_cell": {"Al": 22, "N": 16, "O": 31, "Si": 11}, "shows_crystalline_order": false, "formation_energy_ev_per_atom": -2.342, "r2scan_gap_ev": 2.978, "hse06_gap_ev": 3.901, "relaxation": {"converged": true, "steps": 9, "energy_change_ev": -0.09, "largest_force_left_ev_per_angstrom": 0.023}, "structure_from_the_learned_potential": {"cubic_cell_side_angstrom": 9.766, "positions_angstrom": {"Al": [[7.025, 1.751, 4.786], [0.703, 8.778, 5.796], [2.652, 7.296, 4.492], [7.826, 5.68, 1.975], [0.07, 4.089, 7.051], [5.53, 9.174, 2.088], [2.504, 9.612, 2.411], [2.466, 3.309, 6.244], [4.441, 6.842, 0.324], [3.487, 1.062, 9.521], [0.778, 2.499, 9.489], [0.038, 0.905, 2.9], [7.711, 0.199, 7.774], [0.726, 4.864, 3.896], [3.581, 0.357, 5.31], [5.501, 4.324, 1.785], [7.619, 4.205, 9.248], [2.024, 5.88, 1.904], [7.302, 7.791, 9.52], [2.659, 2.803, 2.234], [4.642, 4.928, 8.207], [2.42, 6.289, 7.292]], "N": [[1.18, 6.652, 3.398], [6.144, 3.415, 4.897], [8.141, 6.089, 9.603], [7.226, 1.669, 8.911], [4.201, 6.813, 8.176], [3.46, 2.242, 5.19], [1.311, 0.555, 9.08], [6.26, 4.083, 7.694], [8.461, 1.931, 3.68], [1.753, 7.366, 6.052], [8.481, 9.271, 9.578], [1.194, 2.589, 7.443], [0.771, 9.053, 1.809], [6.145, 5.719, 2.68], [9.228, 1.9, 1.212], [7.196, 3.753, 1.272]], "O": [[2.027, 4.312, 2.785], [4.741, 4.999, 0.262], [4.411, 3.134, 2.662], [6.777, 1.336, 6.576], [9.228, 3.677, 8.811], [8.375, 4.451, 6.157], [0.932, 5.348, 0.677], [6.529, 8.494, 7.955], [6.789, 0.546, 1.674], [0.78, 5.58, 7.853], [3.234, 4.635, 7.173], [2.965, 9.011, 3.984], [5.823, 7.892, 0.74], [9.727, 9.033, 4.174], [3.931, 0.291, 1.49], [4.072, 9.347, 8.787], [4.53, 8.975, 6.235], [1.913, 0.301, 6.201], [5.463, 1.091, 4.085], [9.029, 4.5, 2.89], [8.514, 7.262, 2.388], [0.715, 7.621, 9.199], [4.534, 2.145, 8.434], [2.472, 2.535, 0.5], [6.345, 6.089, 5.433], [5.676, 8.197, 3.551], [3.173, 7.069, 1.447], [1.128, 4.243, 5.463], [1.776, 1.438, 2.93], [9.373, 0.067, 6.926], [3.995, 6.247, 4.308]], "Si": [[5.562, 6.613, 3.977], [6.059, 2.289, 7.874], [6.781, 4.577, 5.943], [4.795, 2.624, 4.263], [4.792, 8.418, 7.707], [8.376, 3.017, 2.336], [0.415, 9.069, 0.096], [1.032, 0.93, 7.428], [7.839, 0.979, 0.553], [0.099, 7.889, 2.942], [0.11, 6.085, 9.287]]}}, "structure_relaxed_by_dft": {"cubic_cell_side_angstrom": 9.766, "positions_angstrom": {"Al": [[7.036, 1.77, 4.784], [0.685, 8.759, 5.796], [2.632, 7.276, 4.493], [7.803, 5.676, 2.017], [0.066, 4.084, 7.044], [5.561, 9.205, 2.147], [2.506, 9.603, 2.408], [2.479, 3.302, 6.237], [4.442, 6.857, 0.332], [3.5, 1.066, 9.522], [0.754, 2.497, 9.489], [0.032, 0.903, 2.866], [7.694, 0.194, 7.778], [0.725, 4.862, 3.9], [3.545, 0.341, 5.328], [5.511, 4.32, 1.789], [7.618, 4.247, 9.24], [2.008, 5.889, 1.889], [7.287, 7.803, 9.532], [2.665, 2.794, 2.232], [4.659, 4.932, 8.206], [2.426, 6.29, 7.292]], "N": [[1.176, 6.643, 3.39], [6.151, 3.423, 4.892], [8.134, 6.107, 9.565], [7.226, 1.641, 8.907], [4.213, 6.815, 8.179], [3.489, 2.221, 5.203], [1.3, 0.552, 9.071], [6.275, 4.078, 7.686], [8.473, 1.927, 3.674], [1.744, 7.36, 6.056], [8.485, 9.262, 9.581], [1.207, 2.589, 7.448], [0.769, 9.048, 1.806], [6.128, 5.694, 2.726], [9.247, 1.91, 1.208], [7.219, 3.781, 1.265]], "O": [[2.018, 4.307, 2.768], [4.748, 5.008, 0.266], [4.406, 3.14, 2.668], [6.768, 1.34, 6.567], [9.204, 3.656, 8.786], [8.382, 4.466, 6.136], [0.901, 5.356, 0.677], [6.518, 8.506, 7.962], [6.829, 0.541, 1.684], [0.79, 5.566, 7.858], [3.252, 4.635, 7.166], [2.942, 8.996, 3.985], [5.82, 7.905, 0.762], [9.713, 9.013, 4.172], [3.939, 0.304, 1.505], [4.035, 9.35, 8.777], [4.532, 8.992, 6.237], [1.892, 0.282, 6.209], [5.513, 1.114, 4.026], [9.018, 4.495, 2.907], [8.505, 7.262, 2.379], [0.744, 7.618, 9.191], [4.554, 2.145, 8.442], [2.471, 2.536, 0.491], [6.342, 6.101, 5.448], [5.684, 8.182, 3.567], [3.158, 7.074, 1.435], [1.142, 4.242, 5.466], [1.772, 1.428, 2.918], [9.358, 0.061, 6.926], [3.993, 6.258, 4.346]], "Si": [[5.551, 6.612, 4.001], [6.071, 2.292, 7.873], [6.788, 4.594, 5.935], [4.814, 2.606, 4.256], [4.786, 8.426, 7.709], [8.382, 3.019, 2.332], [0.418, 9.059, 0.086], [1.023, 0.931, 7.425], [7.853, 0.981, 0.547], [0.092, 7.876, 2.937], [0.103, 6.101, 9.271]]}}, "run_times": ["a learned potential's quench at 7 K/ps in LAMMPS, 4 melts to a run, 4 runs (399 to 401 atoms): 4,888 to 5,577 s each on 4 vCPUs (AMD EPYC).", "a learned potential's quench of 6 small cells in LAMMPS (80 atoms): 223 s on 4 vCPUs (AMD EPYC).", "r²SCAN relaxation, 6 runs (78 to 80 atoms): 19 to 36 s each on 16 vCPUs (Intel Xeon).", "r²SCAN single point, 6 runs (78 to 80 atoms): 6 to 12 s each on 16 vCPUs (Intel Xeon).", "HSE06 single point, 6 runs (78 to 80 atoms): 18 to 28 s each on 16 vCPUs (Intel Xeon)."]}